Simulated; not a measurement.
{"property": "local vibrational modes of a defect", "host": "SiGe, ordered as zinc blende (the real alloy is random)", "formula": "SiGe", "defect": "an interstitial Si", "symbol": "Si_i", "charge": "+2", "space_group_of_the_host": "F-43m", "series": ["Local modes of an interstitial atom in SiGe, ordered as zinc blende (the real alloy is random)", "Local modes of Si_i in SiGe, ordered as zinc blende (the real alloy is random), by charge", "Local modes of Si_i(+2) across hosts"], "method": "Every value is calculated by DFT, and not measured, in the plane-wave PAW program VASP 6.6.1, and is in the meta-GGA r²SCAN unless it's under another method's name. The cell has 64 sites, on the lattice of r²SCAN in our DFT code, with a shifted 2×2×2 k-mesh, a cutoff of 500 eV and the PAW files Ge_d and Si. Its charge has a uniform background, and its forces no correction for that. Each run began with a rough one in PBEsol, from neutral atoms, whose mismatch in charge can set off a BRMIX warning there. The form and spin that it starts from were the lowest at this charge in HSE06, in a search of many sites, shapes and spins in our DFT code, in which this charge is stable for some Fermi levels. That leaves out states whose carrier spreads into the host's bands. Such a search misses a lower form in about 4% of cases. r²SCAN relaxed that start, and moved the light atom (Si#1) by ±0.02 Å along three axes. The other force constants began as the perfect supercell's in r²SCAN, with guessed springs for new bonds. Those that a local mode needs were then calculated, by further moves along it, until at least 95% of it lay along calculated moves. That analysis is by our own code. To compare methods, r²SCAN, the screened hybrid HSE06 and the GGAs PBEsol and RPBE were each set to relax the defect in a cell of 64 sites with one k-point, and to move it there along the highest of those modes, up to three (only the highest of a degenerate set), allowing for a small change in their shape. All keep that one lattice. Each method's own would change its values. There is no dispersion term, spin–orbit coupling, temperature or zero-point expansion of the lattice.", "lab_check": "For modes of heavier atoms, r²SCAN passed a check against 45 measured lines in semiconductors, with none in an oxide. It found no mode for one. Its harmonic values of the rest were 2.0% off on average and 9% at worst, and its changes between defects in one host were 8% off, with the right sign in 269 of the 270 that were over 3%. HSE06 was about 2% off, and PBEsol and RPBE 3 to 4% too low. Over both H and heavier atoms, 45 isotope shifts were 4.6% off. Most of the measured lines were read in abstracts, reviews and tables, and no mode in a gap of the host's bands was among them.", "known_error": "No larger cell was tried in this host. In silicon, a cell of this size with this k-mesh mostly gave wavenumbers up to 3% lower than one of 216 sites, and another structure for H beside Pt or Ag. Harder PAW files at 950 eV changed 115 defects' modes by 0.5% on average and 7% at most. Moving every atom changed three defects' by at most 0.2%. A mode near a band's edge can count as local in one cell and not in another, and one can be missed if it's weakly localised, above all in a gap, or if it lies mostly on a displaced neighbour. Under 1,000 cm⁻¹ HSE06's values, which come from its forces, are now and then rough. ", "definitions": "A local mode here lies outside the perfect crystal's phonon bands (over 1% above their top, or in a gap and 2.5% clear of them), and has at least 30% of its kinetic energy on the light atoms and their neighbours. The defect's other atoms may have modes of their own, which are given apart, and only where they were calculated and lie over 2% above the bands. The point group is that of the atoms within about 3 Å of the defect, to 0.05 Å. Modes that it makes degenerate are given as one, at their mean, since the cell's shape and its k-points can split them, and can lower the point group too. Wavenumbers are harmonic unless they're called anharmonic, and are for each element's commonest isotope. Whether a mode shows in infrared absorption or Raman scattering isn't calculated. A light atom's force constants and own wavenumbers are with every other atom held, along its three principal axes, and aren't lines of a spectrum. Its quartiles are those of the wavenumbers among which its kinetic energy along that axis is shared once all atoms move. Inside the host's bands these are rough, since they rest mostly on the perfect crystal's force constants, and are no sharp lines. A small v is a vacancy.", "notes": ["The perfect host's force constants were calculated with the PAW file Ge_d_GW in place of Ge_d.", "It may have further local modes, whose calculation didn't settle."], "structure_in_r²SCAN": {"shape": "One Si lies between the sites, with 4 Si at 2.48 Å and 6 Ge at 2.84 to 2.85 Å.", "point_group": "Td", "atoms_Å": {"Si#1": "0.000 0.000 0.000", "Si#2": "-1.429 -1.430 -1.427", "Si#3": "1.431 1.430 -1.427", "Si#4": "-1.428 1.430 1.432", "Si#5": "1.431 -1.429 1.432", "Ge#6": "0.001 0.000 -2.845", "Ge#7": "-2.846 0.000 0.003", "Ge#8": "0.001 2.847 0.003", "Ge#9": "0.001 -2.847 0.003", "Ge#10": "2.848 0.000 0.003", "Ge#11": "0.001 0.000 2.849"}, "largest_force_left_eV/Å": 0.009}, "electrons_in_r²SCAN": {"net_spin_μB": 0, "least_gap_within_one_spin_at_the_k_point_eV": 1.08, "energies_of_other_net_spins_above_it_unrelaxed_with_64_sites_and_one_k_point_eV": {"2 μB": 1.02}}, "top_of_the_host's_phonon_bands_in_r²SCAN": "416 cm⁻¹, from the force constants of a perfect cell of 216 sites.", "local_modes": [{"r²SCAN_wavenumber_cm⁻¹": 420, "degeneracy": 3, "split_in_this_cell_into_cm⁻¹": [421, 420, 420], "lies": "1% above the host's phonon bands", "motion": "It's mostly a motion of other atoms, with under a tenth of its kinetic energy on Si#1.", "shares_of_its_kinetic_energy": {"Si#3": 0.1, "Si#5": 0.09, "Si#2": 0.09, "Si#4": 0.08, "Si#1": 0.08}, "isotopes_in_r²SCAN": [{"change": "³⁰Si in place of ²⁸Si at Si#1", "no_value": "It then mixes with other modes, or no longer counts as local."}], "by_method_with_64_sites_and_one_k_point_cm⁻¹": {"r²SCAN": 426, "HSE06": 431, "PBEsol": 418, "RPBE": 425}, "methods'_range_as_%_of_their_mean": 3.1}, {"r²SCAN_wavenumber_cm⁻¹": 330, "degeneracy": 3, "split_in_this_cell_into_cm⁻¹": [330, 330, 329], "lies": "in the gap between the host's phonon bands, from 244 to 345 cm⁻¹", "motion": "It's mostly a motion of other atoms, with under a tenth of its kinetic energy on Si#1.", "shares_of_its_kinetic_energy": {"Si#3": 0.2, "Si#4": 0.18, "Si#2": 0.17, "Si#5": 0.13, "Si#1": 0.04, "Ge#8": 0.03, "Ge#6": 0.03, "Ge#7": 0.02, "Ge#9": 0.02}, "isotopes_in_r²SCAN": [{"change": "³⁰Si in place of ²⁸Si at Si#1", "wavenumber_cm⁻¹": 330, "shift_cm⁻¹": -0.5}], "by_method_with_64_sites_and_one_k_point_cm⁻¹": {"r²SCAN": 332, "HSE06": 335, "PBEsol": 322, "RPBE": 328}, "methods'_range_as_%_of_their_mean": 3.9}], "light_atoms_in_r²SCAN": [{"atom": "Si#1", "neighbours_Å": {"Si#2": 2.475, "Si#3": 2.476, "Si#4": 2.477, "Si#5": 2.478, "Ge#6": 2.845, "Ge#7": 2.846, "Ge#9": 2.847, "Ge#8": 2.847, "Ge#10": 2.848, "Ge#11": 2.849}, "principal_axes": [{"axis": "0.51 0.73 0.46", "force_constant_eV/Å²": 5.67, "own_wavenumber_cm⁻¹": 235, "quartiles_cm⁻¹": [140, 220, 250]}, {"axis": "0.50 0.19 -0.85", "force_constant_eV/Å²": 5.63, "own_wavenumber_cm⁻¹": 234, "quartiles_cm⁻¹": [140, 200, 250]}, {"axis": "0.70 -0.66 0.27", "force_constant_eV/Å²": 5.58, "own_wavenumber_cm⁻¹": 233, "quartiles_cm⁻¹": [140, 200, 250]}]}], "bonds_by_method_with_64_sites_and_one_k_point_Å": {"mean from Si#1 to Si#2, Si#3, Si#4 and Si#5": {"r²SCAN": 2.477, "HSE06": 2.487, "PBEsol": 2.487, "RPBE": 2.483}}, "host_crystal": {"primitive_cell_Å": ["2.7734 -2.7734 0.0000", "-2.7734 0.0000 -2.7734", "2.7734 2.7734 0.0000"], "supercell_matrices": {"64 sites": [[2, 4, 2], [2, 0, 2], [2, 0, -2]]}}, "run_times": ["r²SCAN relaxation, force constants and local modes, in VASP, in the small cell, on a 2×2×2 k-mesh (65 atoms): 7,566 s on 32 vCPUs (Intel Xeon).", "r²SCAN relaxation and displacements, in VASP, in the small cell (65 atoms): 956 s on 16 vCPUs (AMD EPYC).", "HSE06 relaxation and displacements, in VASP, in the small cell (65 atoms): 1,293 s on 32 vCPUs (Intel Xeon).", "PBEsol relaxation and displacements, in VASP, in the small cell (65 atoms): 227 s on 16 vCPUs (Intel Xeon).", "RPBE relaxation and displacements, in VASP, in the small cell (65 atoms): 381 s on 16 vCPUs (AMD EPYC).", "r²SCAN single point at another spin, in VASP, in the small cell (65 atoms): 94 s on 16 vCPUs (AMD EPYC)."]}